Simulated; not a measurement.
{"formula": "OsO2Br2", "space_group": "I4/mmm", "property": "magnetic ground state among collinear orders", "method": {"name": "r²SCAN+rVV10", "program": "dft", "known_error": "On oxides and halides that come out as metals without a U in our tests, it told rightly whether a magnet has a net moment or is an antiferromagnet in 25 of 44, and gave moments to 32 of 38 that have no magnetic order. Its competing phases and elements may have used any of our builds. Put on one zero, their energies agreed within 0.13 meV per atom in nine of ten, but about one magnetic run in fifty ended in another state."}, "notes": ["The moments are spins alone, and a site's is that within a sphere whose radius is about 0.4 of its atom's shortest bond. That holds only a third to three quarters of a 4d or 5d ion's spin.", "The values with spin–orbit coupling rest on a further run, with no atom moved and the spins started along c. All the others leave it out.", "Without a U, r²SCAN+rVV10 can turn an insulating oxide or halide with moments into a metal.", "The magnetic orders were compared without spin–orbit coupling, which is strong on Os, and can change which is lowest.", "r²SCAN+rVV10 can give a metal moments that are too large, or that the real one lacks, and can choose the wrong order."], "caution": "Some of these results are doubtful; see the notes after them.", "structure": {"cell": {"a": 3.694, "c": 15.06}, "sites": [["Os", "2a", 0, 0, 0], ["O", "4c", 0, 0.5, 0], ["Br", "4e", 0, 0, 0.1656]], "relaxed_in": "r²SCAN+rVV10", "starting_structure": "a guess, made by putting other elements into another crystal's structure, and relaxing or resizing it with learned potentials"}, "values": {"magnetic_order": "antiferromagnetic", "kind_of_order_is_decided_in_this_method": true, "net_moment_μB_per_formula_unit": 0.0, "site_moments_μB": {"Os": [0.34, -0.34]}, "with_spin_orbit": {"sizes_of_spin_moments_μB": {"Os": 0.13}}, "without_it_on_the_same_k_points": {"sizes_of_spin_moments_μB": {"Os": 0.32}}, "list_of_orders": [{"order": "parallel spins (0.1 μB on Os)", "energy_meV_per_magnetic_atom": -13.0}, {"order": "the ground state's order (spins opposed in all of the Os–Os pairs at 3.69 Å)", "energy_meV_per_magnetic_atom": -8.5}, {"order": "no moments", "energy_meV_per_magnetic_atom": 0}]}, "ground_state": {"method": "r²SCAN+rVV10", "program": "dft", "energy_above_hull_meV_per_atom": 15}, "notes_on_the_results": {"notes": ["By their coarse meshes of k-points, the list's energies can be several meV off.", "Spins are opposed in all of the Os–Os pairs at 3.69 Å and in none at 5.22 Å. The spins form alternating (110) layers, 2.6 Å apart. The pairs that O bridges at over 140° are Os–O–Os at 3.69 Å (180°), all opposed.", "This is the lowest state found from five collinear starts. The list's distances and energies, per Os, are from rougher runs with fewer k-points, on the structure relaxed from parallel spins. With the two compared states relaxed and with the full k-points, this state lies 19.0 meV per Os below parallel spins."]}}